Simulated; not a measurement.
{"formula": "Cs2NaAu3F12", "space_group": "R-3", "property": "effective masses", "method": {"name": "r²SCAN without spin–orbit coupling or phonons, as the bare bands' conductivity masses, averaged over each edge's carriers at 300 K", "program": "The DFT code and BoltzTraP2 26.3.1"}, "notes": ["A carrier's mass is the harmonic mean over directions.", "The distance to the next band is the least at one k-point, among the states within 0.1 eV of the edge.", "A density-of-states mass gives the effective density of states at 300 K, and can lie under the conductivity mass where a band isn't parabolic.", "Spin–orbit coupling on its heavy atoms can change the masses markedly.", "Spin–orbit coupling splits a degenerate valence top, and can make the holes' density-of-states mass lighter.", "Coordinates of k are in the reciprocal axes of the conventional cell.", "The remaining notes are on the crystal's structure and ground state.", "In our tests on compounds of Rh, Ir, Pd, Pt or Au with oxygen or a halogen, the gap in r²SCAN was typically 30 to 50% narrower than HSE06's, which may itself be too wide.", "With spin–orbit coupling a gap in r²SCAN is usually too narrow, so it needn't be nearer the real one than the gap without."], "caution": "Some of these results are doubtful; see the notes after them.", "structure": {"cell": {"a": 8.002, "c": 17.525}, "sites": [["Cs", "6c", 0, 0, 0.3705], ["Na", "3a", 0, 0, 0], ["Au", "9d", 0.5, 0, 0.5], ["F", "18f", -0.0041, 0.2234, 0.9201], ["F", "18f", 0.0527, 0.7887, 0.2343]], "relaxed_in": "r²SCAN", "starting_structure": "a guess, made by putting other elements into another crystal's structure, and relaxing or resizing it with learned potentials"}, "values": {"electron_mass_mₑ": 31, "electron_masses_by_direction_mₑ": {"in the ab plane": 30, "along c": 34}, "electron_density_of_states_mass_mₑ": 26, "effective_density_of_conduction_states_at_300_K_per_cm3": 3.3e+21, "conduction_bottom_at": "zone-boundary point k = (0, 0.5, 1)", "distance_to_the_next_conduction_band_eV": 0.0, "hole_mass_mₑ": 6.5, "hole_masses_by_direction_mₑ": {"in the ab plane": 4.7, "along c": 28}, "hole_density_of_states_mass_mₑ": 15, "effective_density_of_valence_states_at_300_K_per_cm3": 1.5e+21, "valence_top_at": "Γ", "distance_to_the_next_valence_band_eV": 0.0}, "ground_state": {"method": "r²SCAN", "program": "dft", "energy_above_hull_meV_per_atom": 0, "magnetic_order": "none"}, "notes_on_the_results": {"notes": ["Two bands meet at the valence top, to within 5 meV."], "on_the_method": {"known_error": "We have no test on bands as narrow as its electrons' and holes', whose masses depend strongly on the functional, and whose real carriers often hop as small polarons."}}, "run_times": {"this_property": ["r²SCAN single point with band energies (18 atoms, 3×3×3 k-mesh, bands at 30 k-points): 12 s on 4 vCPUs (AMD EPYC).", "r²SCAN single point with band energies, 4 runs (18 atoms, 3×3×3 k-mesh): from 13 s (bands at 232 k-points) to 19 s (bands at 320 k-points) on 16 vCPUs (AMD EPYC), summing to 61 s.", "BoltzTraP2, band interpolation and Boltzmann transport (18 atoms, 12 bands, 487 irreducible k-points): 9 s on 4 vCPUs (AMD EPYC).", "Together these used 18 vCPU-minutes."]}}